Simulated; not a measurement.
{"property": "nucleation of a metal on a surface: a small cluster, flat against heaped", "metal": "W", "atoms": 5, "substrate": "monolayer 1T-PtSe₂", "series": ["W clusters on monolayer 1T-PtSe₂, by the number of atoms", "Clusters of 5 atoms on monolayer 1T-PtSe₂, by the metal", "Clusters of 5 W atoms, by the substrate"], "slab": "It's one free-standing layer. Its cell has 48 atoms.", "method": "Plane-wave PAW DFT, with a dipole correction, a 2×2 k-mesh and 0.03 eV of Gaussian smearing, from which the energies are extrapolated to none. r²SCAN+rVV10 (cutoff 570 eV) chose the structures. PBEsol (420 eV) and rev-vdW-DF2 (420 eV) relaxed those again wherever they give a value, with no wider search. Each of these has its own lattice constant. In the DFT code each final energy had a search for lower electronic states with collinear spins, which doesn't try every magnetic order. There is no spin–orbit, zero-point or thermal term, and no vibrations were calculated. The free atom is in each method's lowest state, which needn't be the real atom's.", "search": "The learned potentials PET-MAD-S v1.6.0 and PET-OMat-S v1.0.0 (with D3) and a third one relaxed 470 random, grown and altered starts, and any that split or came within 4.3 Å of its periodic image was dropped. r²SCAN+rVV10 at 450 eV on a 1×1 k-mesh shifted off Γ began to relax 24 of their low structures, and went on with 6, of which 3 had the full settings. A potential also chose some of the relaxations' steps, but every structure here ends on DFT's own forces (at most 0.06 eV/Å, or 0.08 in the other relaxed methods).", "definitions": "A cluster is heaped if an atom sits on top of others, or stands over 1.2 Å above one and clearly further from the slab, so an upright one counts. Any other is called flat, and can be tilted, puckered or even three-dimensional. Either may be a saddle. One under which a bond of the slab has parted counts apart, as reacted. Reactions, alloying and defects weren't searched for. But for their difference, the energies are of the lower of flat and heaped, and a positive binding is a gain.", "known_errors": "This method missed our own marks against measurements. In r²SCAN+rVV10, dimers' binding on metals had a median error of 47% (0.09 eV; always guessing the measured median gives 34%), too strong in 6 of 14, with the right sign in 10 of 11 changes over 0.1 eV. Lone atoms' binding, nearly all on metals, had a median error of 26% (0.53 eV; always guessing the measured median gives 15%), too strong in 21 of 26, with the right sign in 48 of 62 changes over 0.1 eV. Whether the flat cluster of six is the lower gave the observed wetting in 50 of 59 pairs, and wrongly said 'wets' in 9 and 'does not wet' in 0, while guessing that metals alone are wetted gets 50. No nitride, silica or passivated face was among these. A search of twice the effort from another seed, on 25 random pairs of this sort, ended over 0.1 eV lower for 8 of 129 structures and as much higher for 1 (by at most 1.2 eV, or 11% of that one's binding against free atoms). It found 6 forms that the first hadn't, and missed 3. With a denser mesh (and a metal one layer thicker) or a wider sheet, the binding per atom of 12 clusters of four against free atoms moved by at most 0.09 eV (2%). Heaped less flat moved by at most 0.11 eV (10% of its mean size), but for one case whose new search missed the lowest heap, by 2.0 eV.", "doubts": ["Some of these results are doubtful; see the notes after them."], "note": "Its flat form's atoms differ in height by 1.3 Å, so that form isn't a level layer.", "energies_eV": {"heaped less flat, for the whole cluster (positive if flat is lower)": {"r²SCAN+rVV10": -1.97}, "binding per atom, against lone adatoms": {"r²SCAN+rVV10": -1.6}, "binding of the last atom, against a lone adatom": {"r²SCAN+rVV10": -0.49}, "energy per atom over the bulk metal": {"r²SCAN+rVV10": 3.41}, "binding per atom, against free atoms": {"r²SCAN+rVV10": 4.95}, "binding against two clusters, of 3 and 2 atoms": {"r²SCAN+rVV10": 5.1}}, "changes_of_form": ["In PBEsol the heaped cluster reacted with the surface.", "In rev-vdW-DF2 the heaped cluster reacted with the surface."], "reacted_over_the_lowest_intact_in_r²SCAN+rVV10_eV": -9.44, "structures_in_r²SCAN+rVV10": {"surface_cell_ang": [[14.74, 0.0], [7.37, 12.76]], "flat": {"shape": "three-dimensional", "raised_atoms": 0, "distances_between_neighbours_ang": [2.3, 2.3, 2.36, 2.44, 2.61, 2.72, 2.8], "each_atom's_nearest_in_the_slab_ang": ["Se 2.44, Se 2.55, Pt 2.75", "Se 2.46, Se 2.82", "Se 2.57, Se 2.71", "Se 2.51", "Se 2.58"], "heights_over_the_clean_slab's_highest_atom_but_H_ang": [1.16, 1.93, 1.82, 2.22, 2.46], "largest_move_of_a_slab_atom_but_H_ang": 0.47, "bader_charge_e": 1.91, "atoms'_Hirshfeld_moments_muB": [0.0, 0.0, 0.0, 0.0, 0.0], "moment_of_the_cell_muB": 0.0, "highest_filled_and_lowest_empty_level_on_the_mesh_from_the_vacuum_eV": [-4.08, -3.95], "binding_within_the_cluster_lifted_off_and_frozen_eV": 16.22, "binding_of_that_frozen_cluster_to_the_slab_eV": 6.54, "distance_to_its_periodic_image_ang": 10.7, "atoms_from_its_middle_ang": ["W -0.39 0.94 -0.76", "W -0.58 -1.74 0.01", "W 1.76 -0.59 -0.09", "W -2.26 -0.21 0.30", "W 1.47 1.60 0.54"], "nearest_slab_atoms_ang": ["Se 0.27 -0.94 -2.16", "Se -3.34 -0.54 -1.93", "Se -1.76 2.74 -1.94", "Se 1.96 2.60 -1.78", "Se 3.75 -0.62 -1.93", "Pt 0.14 1.76 -3.33", "Se -1.53 -3.66 -1.84"]}, "heaped": {"shape": "three-dimensional", "raised_atoms": 1, "distances_between_neighbours_ang": [2.37, 2.42, 2.43, 2.45, 2.48, 2.48, 2.82, 2.87, 2.95], "each_atom's_nearest_in_the_slab_ang": ["Se 2.74", "Se 3.92", "Se 2.56, Se 2.58, Se 2.64", "Se 2.48, Se 2.62, Se 2.71", "Se 2.46, Se 2.67"], "heights_over_the_clean_slab's_highest_atom_but_H_ang": [2.35, 3.15, 1.14, 1.14, 1.29], "largest_move_of_a_slab_atom_but_H_ang": 0.74, "bader_charge_e": 2.08, "atoms'_Hirshfeld_moments_muB": [0.3, 0.1, 0.0, -0.1, 0.3], "moment_of_the_cell_muB": 0.5, "work_function_eV": 4.11, "binding_within_the_cluster_lifted_off_and_frozen_eV": 18.29, "binding_of_that_frozen_cluster_to_the_slab_eV": 6.44, "distance_to_its_periodic_image_ang": 11.7, "atoms_from_its_middle_ang": ["W 0.13 -1.79 0.54", "W -0.44 0.42 1.33", "W -1.43 -0.35 -0.68", "W 1.51 -0.19 -0.67", "W 0.23 1.92 -0.52"], "nearest_slab_atoms_ang": ["Se 0.06 0.54 -2.55", "Se -3.49 0.46 -2.01", "Se 3.79 0.44 -1.79", "Se -1.62 -2.92 -1.24", "Se 1.92 3.58 -1.77", "Se 2.05 -2.56 -1.88", "Se -1.57 3.64 -1.88", "Pt 2.05 -0.57 -3.51", "Pt -1.80 -0.53 -3.60", "Pt 0.20 2.77 -3.52"]}, "reacted": {"shape": "three-dimensional", "distances_between_neighbours_ang": [2.48, 2.55, 2.55, 2.6, 2.62, 2.65, 2.78, 2.84, 2.92], "each_atom's_nearest_in_the_slab_ang": ["Se 2.50, Pt 2.70, Pt 2.80", "Se 2.45, Se 2.48, Se 2.49", "Se 2.49, Se 2.53, Pt 2.71, Pt 2.80", "Se 2.54, Se 2.57, Se 2.59, Pt 2.60", "Se 2.51, Se 2.52, Pt 2.53, Pt 2.81"], "heights_over_the_clean_slab's_highest_atom_but_H_ang": [0.57, 2.17, -0.43, 0.57, 0.21], "slab_bonds_parted": {"Pt–Se": 9}, "largest_move_of_a_slab_atom_but_H_ang": 3.14, "bader_charge_e": 4.34, "atoms'_Hirshfeld_moments_muB": [0.0, 0.0, 0.0, 0.0, 0.0], "moment_of_the_cell_muB": 0.0, "highest_filled_and_lowest_empty_level_on_the_mesh_from_the_vacuum_eV": [-5.06, -4.83], "distance_to_its_periodic_image_ang": 11.2, "atoms_from_its_middle_ang": ["W 1.59 1.18 -0.05", "W -0.08 0.12 1.55", "W -0.75 1.05 -1.05", "W -1.76 -1.15 -0.05", "W 1.00 -1.21 -0.40"], "nearest_slab_atoms_ang": ["Se 1.60 1.67 2.40", "Se -2.27 1.13 0.96", "Se -0.11 -2.37 1.52", "Se -0.55 1.85 -3.40", "Se 3.18 -2.45 -0.64", "Pt -0.59 -1.31 -2.37", "Se -3.99 -2.23 -0.73", "Pt 1.25 2.95 -2.05", "Pt -2.41 2.99 -2.20", "Pt 3.17 -0.23 -1.89", "Pt 1.37 -3.41 -2.28", "Se -0.61 4.00 -0.74", "Se 1.61 -1.28 -3.56", "Pt -2.38 -3.40 -2.28", "Se 3.12 3.98 -0.68", "Pt -4.14 -0.15 -2.17"]}}, "lone_adatom": {"binding_against_the_free_atom_eV": {"r²SCAN+rVV10": 6.55, "PBEsol": 7.19, "rev-vdW-DF2": 7.06}, "in_r²SCAN+rVV10": {"each_atom's_nearest_in_the_slab_ang": ["Se 2.23, Pt 2.43, Pt 2.43, Pt 2.43"], "heights_over_the_clean_slab's_highest_atom_but_H_ang": [-0.31], "slab_bonds_parted": {"Pt–Se": 3}, "largest_move_of_a_slab_atom_but_H_ang": 1.92, "bader_charge_e": 1.45, "atoms'_Hirshfeld_moments_muB": [0.0], "moment_of_the_cell_muB": 0.0, "highest_filled_and_lowest_empty_level_on_the_mesh_from_the_vacuum_eV": [-5.82, -4.46]}}, "free_atom's_unpaired_electrons": {"r²SCAN+rVV10": 6.0, "PBEsol": 6.0, "rev-vdW-DF2": 6.0, "HSE06+D3(BJ)": 6.0}, "bulk_metal_cohesive_energy_eV": {"r²SCAN+rVV10": 8.35, "PBEsol": 9.14, "rev-vdW-DF2": 8.73}, "clean_slab_in_r²SCAN+rVV10": {"band_edges_from_the_vacuum_on_a_3x3_mesh_through_Gamma_eV": [-5.95, -4.36]}, "other_runs": "Those of the lone adatom, the clean slab and the other references are in this pair's record of two atoms, and each smaller cluster's in its own.", "notes_on_the_results": {"doubts": ["The lone adatom has reacted with the surface and this cluster hasn't, so its bindings against lone adatoms include the cost of undoing that, and don't say how atoms bind when they meet on the intact surface.", "No structure on an intact surface was found with 1 W, so the energies use the reacted one, and include its reaction.", "With 2, 3, 4 and 5 W a reacted structure lies lower in r²SCAN+rVV10, so the intact ones that the energies use are only metastable."]}, "run_times": ["relaxations with a learned potential, and not DFT, 5 runs (53 atoms): 1 to 33 s each on one shared H100.", "search for a cluster's structures on the learned potential PET-MAD-S v1.6.0 (53 atoms): 207 s on 8 vCPUs (AMD EPYC).", "search for a cluster's structures on the learned potential PET-OMat-S v1.0.0 (53 atoms): 277 s on 8 vCPUs (Intel Xeon).", "r²SCAN+rVV10 points of a first look at a cluster, in the DFT code, 12 runs (53 atoms): 289 to 1,333 s each on 8 vCPUs (AMD EPYC, AMD EPYC 9755, Intel Xeon).", "r²SCAN+rVV10 points of a first look at a cluster (first steps chosen on PET-MAD-S v1.6.0, corrected to them), in the DFT code, 9 runs (53 atoms): 440 to 1,863 s each on 8 vCPUs (AMD EPYC, Intel Xeon).", "r²SCAN+rVV10 points of a first look at a cluster (first steps chosen on PET-OMat-S v1.0.0, corrected to them), in the DFT code, 3 runs (53 atoms): 721 to 995 s each on 8 vCPUs (Intel Xeon).", "r²SCAN+rVV10 points that relax a cluster (first steps chosen on PET-MAD-S v1.6.0, corrected to them), in the DFT code (53 atoms): 376 s on 8 vCPUs (AMD EPYC).", "r²SCAN+rVV10 points that relax a cluster, in the DFT code, 5 runs (53 atoms): 235 to 571 s each on 8 vCPUs (AMD EPYC, Intel Xeon).", "r²SCAN+rVV10 points that relax a cluster, with the search for lower states (first steps chosen on PET-MAD-S v1.6.0, corrected to them), in the DFT code (53 atoms): 2,152 s on 16 vCPUs (Intel Xeon 6975P-C).", "r²SCAN+rVV10 points that relax a cluster, with the search for lower states, in the DFT code, 2 runs (53 atoms): 938 to 1,076 s each on 16 vCPUs (AMD EPYC).", "PBEsol points that relax a cluster, with the search for lower states (first steps chosen on PET-MAD-S v1.6.0, corrected to them), in the DFT code (53 atoms): 266 s on 16 vCPUs (AMD EPYC).", "rev-vdW-DF2 points that relax a cluster, with the search for lower states (first steps chosen on PET-MAD-S v1.6.0, corrected to them), in the DFT code (53 atoms): 610 s on 16 vCPUs (Intel Xeon).", "r²SCAN+rVV10 single points of a cluster lifted off its slab, with the search for lower states, in the DFT code, 2 runs (5 atoms): 903 to 1,071 s each on 8 vCPUs (AMD EPYC 9755).", "PBEsol points that relax a cluster, with the search for lower states, in the DFT code (53 atoms): 358 s on 16 vCPUs (AMD EPYC).", "rev-vdW-DF2 points that relax a cluster, with the search for lower states, in the DFT code (53 atoms): 693 s on 16 vCPUs (Intel Xeon)."]}